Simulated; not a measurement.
{"property": "local vibrational modes of a defect", "host": "zinc-blende GaP", "formula": "GaP", "defect": "N on a site of P paired with an interstitial H", "symbol": "N_P–H_i", "charge": "+1", "space_group_of_the_host": "F-43m", "series": ["Local modes of an interstitial H paired with another defect, in zinc-blende GaP", "Local modes of N_P–H_i in zinc-blende GaP, by charge", "Local modes of N_P–H_i(+1) across hosts"], "method": "Every value is calculated by DFT, and not measured, in the plane-wave PAW program VASP 6.6.1, and is in the meta-GGA r²SCAN unless it's under another method's name. The cell has 64 sites, on the lattice of r²SCAN in our DFT code, with a shifted 2×2×2 k-mesh, a cutoff of 500 eV and the PAW files Ga_d_GW, H_GW, N_GW_new and P_GW. Its charge has a uniform background, and its forces no correction for that. Each run began with a rough one in PBEsol, from neutral atoms, whose mismatch in charge can set off a BRMIX warning there. The form and spin that it starts from were the lowest at this charge in HSE06, in a search of many sites, shapes and spins in our DFT code, on an earlier build, in which this charge is stable for some Fermi levels. That leaves out states whose carrier spreads into the host's bands. Such a search misses a lower form in about 4% of cases. r²SCAN relaxed that start, and moved each light atom (H#2 and N#1) by ±0.02 Å along three axes. The other force constants began as the perfect supercell's in r²SCAN, with guessed springs for new bonds. Those that a local mode needs were then calculated, by further moves along it, until at least 95% of it lay along calculated moves. That analysis is by our own code. To compare methods, r²SCAN, the screened hybrid HSE06 and the GGAs PBEsol and RPBE were each set to relax the defect in a cell of 64 sites with one k-point, and to move it there along the highest of those modes, up to three (only the highest of a degenerate set), allowing for a small change in their shape. All keep that one lattice. Each method's own would change its values. A stretch's anharmonic levels solve Schrödinger's equation on r²SCAN's curve along that mode alone. That leaves out its coupling to bends, rotation and the neighbours' own motion, which matters most for H between two atoms or in a strong hydrogen bond. There is no dispersion term, spin–orbit coupling, temperature or zero-point expansion of the lattice.", "lab_check": "For modes of H, r²SCAN passed a check against 43 measured lines, mostly stretches, in Si, Ge, III–V and II–VI compounds and oxides. Taking the anharmonic fundamental where one is given, it was 3.3% off on average and 12% at worst, and its changes between defects in one host were 15% off, with the right sign in all 61 that were over 3%. Ten of those stretches have only a harmonic value, which was 5% too high on average. With the same anharmonic shifts, HSE06 was about 4% off (mostly too high), PBEsol 6% (mostly too low) and RPBE 3%. For modes of heavier atoms, r²SCAN passed a check against 45 measured lines in semiconductors, with none in an oxide. It found no mode for one. Its harmonic values of the rest were 2.0% off on average and 9% at worst, and its changes between defects in one host were 8% off, with the right sign in 269 of the 270 that were over 3%. HSE06 was about 2% off, and PBEsol and RPBE 3 to 4% too low. Over both H and heavier atoms, 45 isotope shifts were 4.6% off. Most of the measured lines were read in abstracts, reviews and tables, and no mode in a gap of the host's bands was among them.", "known_error": "No larger cell was tried in this host. In silicon, a cell of this size with this k-mesh mostly gave wavenumbers up to 3% lower than one of 216 sites, and another structure for H beside Pt or Ag. Harder PAW files at 950 eV changed 115 defects' modes by 0.5% on average and 7% at most. Moving every atom changed three defects' by at most 0.2%. A mode near a band's edge can count as local in one cell and not in another, and one can be missed if it's weakly localised, above all in a gap, or if it lies mostly on a displaced neighbour. Under 1,000 cm⁻¹ HSE06's values, which come from its forces, are now and then rough. ", "definitions": "A local mode here lies outside the perfect crystal's phonon bands (over 1% above their top, or in a gap and 2.5% clear of them), and has at least 30% of its kinetic energy on the light atoms and their neighbours. The defect's other atoms may have modes of their own, which are given apart, and only where they were calculated and lie over 2% above the bands. The point group is that of the atoms within about 3 Å of the defect, to 0.05 Å. Modes that it makes degenerate are given as one, at their mean, since the cell's shape and its k-points can split them, and can lower the point group too. Wavenumbers are harmonic unless they're called anharmonic, and are for each element's commonest isotope. Whether a mode shows in infrared absorption or Raman scattering isn't calculated. A light atom's force constants and own wavenumbers are with every other atom held, along its three principal axes, and aren't lines of a spectrum. Its quartiles are those of the wavenumbers among which its kinetic energy along that axis is shared once all atoms move. Inside the host's bands these are rough, since they rest mostly on the perfect crystal's force constants, and are no sharp lines. A small v is a vacancy.", "structure_in_r²SCAN": {"shape": "One N lies 0.41 Å from a 4-fold site of P, with 1 H at 1.03 Å and 3 Ga at 2.06 Å. One H lies between the sites, with 1 N at 1.03 Å and 4 Ga at 2.36 to 2.49 Å. Those two atoms are 1.03 Å apart.", "point_group": "C3v", "atoms_Å": {"N#1": "0.000 0.000 0.000", "H#2": "0.593 0.592 -0.592", "Ga#3": "-1.073 1.395 1.073", "Ga#4": "1.394 -1.074 1.074", "Ga#5": "-1.073 -1.073 -1.395", "Ga#6": "1.954 1.955 -1.956"}, "largest_force_left_eV/Å": 0.007}, "electrons_in_r²SCAN": {"net_spin_μB": 0, "least_gap_within_one_spin_at_the_k_point_eV": 1.7, "energies_of_other_net_spins_above_it_unrelaxed_with_64_sites_and_one_k_point_eV": {"2 μB": 1.65}}, "top_of_the_host's_phonon_bands_in_r²SCAN": "398 cm⁻¹, from the force constants of a perfect cell of 216 sites. Those lack the long-range field of the longest longitudinal optical waves, which may lie higher, or in a gap. Without that field a gap among the optical bands can also close, and a mode in it then isn't listed.", "local_modes": [{"r²SCAN_wavenumber_cm⁻¹": 3327, "degeneracy": 1, "lies": "737% above the host's phonon bands", "motion": "It mainly stretches N#1–H#2.", "shares_of_its_kinetic_energy": {"H#2": 0.94, "N#1": 0.06}, "moves_for_a_longest_of_1": {"N#1": "-0.04 -0.04 0.04", "H#2": "0.58 0.58 -0.58"}, "changes_of_bonds_with_those_moves": {"N#1–H#2": 1.07}, "direction_of_H#2's_move": "0° from a ⟨111⟩ direction", "isotopes_in_r²SCAN": [{"change": "D in place of H at H#2", "wavenumber_cm⁻¹": 2429, "shift_cm⁻¹": -898.9, "ratio_of_H's_to_D's": 1.37}, {"change": "¹⁵N in place of ¹⁴N at N#1", "wavenumber_cm⁻¹": 3320, "shift_cm⁻¹": -7.1}], "anharmonic_in_r²SCAN": {"fundamental_cm⁻¹": 3160, "change_from_the_harmonic_%": -5.0, "first_overtone_cm⁻¹": 6147, "fundamental_with_D_cm⁻¹": 2340, "ratio_of_H's_to_D's": 1.35, "change_in_N#1–H#2_in_Å_and_energy_in_eV": ["-0.264 2.583", "-0.132 0.455", "0.000 0.000", "0.132 0.252", "0.264 0.768", "0.396 1.333", "0.529 1.851"]}, "by_method_with_64_sites_and_one_k_point_cm⁻¹": {"r²SCAN": 3350, "HSE06": 3424, "PBEsol": 3238, "RPBE": 3295}, "methods'_range_as_%_of_their_mean": 5.6}, {"r²SCAN_wavenumber_cm⁻¹": 852, "degeneracy": 2, "split_in_this_cell_into_cm⁻¹": [852, 852], "lies": "114% above the host's phonon bands", "motion": "H#2 moves across its bond to N#1: a bend, or wag.", "shares_of_its_kinetic_energy": {"H#2": 0.91, "N#1": 0.09}, "isotopes_in_r²SCAN": [{"change": "D in place of H at H#2", "wavenumber_cm⁻¹": 640, "shift_cm⁻¹": -212.2, "ratio_of_H's_to_D's": 1.332}, {"change": "¹⁵N in place of ¹⁴N at N#1", "wavenumber_cm⁻¹": 850, "shift_cm⁻¹": -2.4}], "by_method_with_64_sites_and_one_k_point_cm⁻¹": {"r²SCAN": 861, "HSE06": 878, "PBEsol": 842, "RPBE": 844}, "methods'_range_as_%_of_their_mean": 4.3}, {"r²SCAN_wavenumber_cm⁻¹": 456, "degeneracy": 2, "split_in_this_cell_into_cm⁻¹": [456, 455], "lies": "15% above the host's phonon bands", "shares_of_its_kinetic_energy": {"N#1": 0.81, "H#2": 0.07, "Ga#3": 0.02, "Ga#4": 0.02, "Ga#5": 0.02}, "isotopes_in_r²SCAN": [{"change": "D in place of H at H#2", "wavenumber_cm⁻¹": 434, "shift_cm⁻¹": -21.8, "ratio_of_H's_to_D's": 1.05}, {"change": "¹⁵N in place of ¹⁴N at N#1", "wavenumber_cm⁻¹": 443, "shift_cm⁻¹": -12.5}], "by_method_with_64_sites_and_one_k_point_cm⁻¹": {"r²SCAN": 457, "HSE06": 461, "PBEsol": 445, "RPBE": 446}, "methods'_range_as_%_of_their_mean": 3.4}, {"r²SCAN_wavenumber_cm⁻¹": 425, "degeneracy": 1, "lies": "7% above the host's phonon bands", "shares_of_its_kinetic_energy": {"N#1": 0.64, "H#2": 0.04, "Ga#3": 0.03, "Ga#4": 0.03, "Ga#5": 0.03}, "moves_for_a_longest_of_1": {"N#1": "0.58 0.57 -0.58", "H#2": "0.56 0.55 -0.56", "Ga#3": "-0.06 -0.01 0.06", "Ga#4": "-0.01 -0.06 0.06", "Ga#5": "-0.06 -0.06 0.01"}, "changes_of_bonds_with_those_moves": {"N#1–Ga#3": 0.28, "N#1–Ga#5": 0.27, "N#1–Ga#4": 0.27}, "direction_of_N#1's_move": "0° from a ⟨111⟩ direction", "isotopes_in_r²SCAN": [{"change": "D in place of H at H#2", "wavenumber_cm⁻¹": 416, "shift_cm⁻¹": -8.5, "ratio_of_H's_to_D's": 1.02}, {"change": "¹⁵N in place of ¹⁴N at N#1", "wavenumber_cm⁻¹": 416, "shift_cm⁻¹": -8.8}]}], "light_atoms_in_r²SCAN": [{"atom": "H#2", "neighbours_Å": {"N#1": 1.026}, "principal_axes": [{"axis": "-0.58 -0.58 0.58", "force_constant_eV/Å²": 38.5, "own_wavenumber_cm⁻¹": 3221, "quartiles_cm⁻¹": [3330, 3330, 3330]}, {"axis": "-0.72 0.69 -0.04", "force_constant_eV/Å²": 2.5, "own_wavenumber_cm⁻¹": 822, "quartiles_cm⁻¹": [850, 850, 850]}, {"axis": "0.38 0.44 0.82", "force_constant_eV/Å²": 2.5, "own_wavenumber_cm⁻¹": 821, "quartiles_cm⁻¹": [850, 850, 850]}], "harmonic_zero_point_energy_saved_by_D_meV": 86}, {"atom": "N#1", "neighbours_Å": {"H#2": 1.026, "Ga#3": 2.062, "Ga#5": 2.062, "Ga#4": 2.062}, "principal_axes": [{"axis": "-0.58 -0.58 0.58", "force_constant_eV/Å²": 43.9, "own_wavenumber_cm⁻¹": 923, "quartiles_cm⁻¹": [380, 420, 420]}, {"axis": "-0.37 0.82 0.45", "force_constant_eV/Å²": 12.2, "own_wavenumber_cm⁻¹": 486, "quartiles_cm⁻¹": [460, 460, 460]}, {"axis": "-0.73 0.05 -0.68", "force_constant_eV/Å²": 12.2, "own_wavenumber_cm⁻¹": 486, "quartiles_cm⁻¹": [460, 460, 460]}]}], "bonds_by_method_with_64_sites_and_one_k_point_Å": {"N#1–H#2": {"r²SCAN": 1.025, "HSE06": 1.021, "PBEsol": 1.038, "RPBE": 1.03}}, "host_crystal": {"primitive_cell_Å": ["2.7260 -2.7260 0.0000", "-2.7260 0.0000 -2.7260", "2.7260 2.7260 0.0000"], "supercell_matrices": {"64 sites": [[-2, -4, -2], [-2, 0, 2], [-2, 0, -2]]}}, "run_times": ["r²SCAN relaxation, force constants and local modes, in VASP, in the small cell, on a 2×2×2 k-mesh (65 atoms): 4,162 s on 32 vCPUs (Intel Xeon).", "r²SCAN relaxation and displacements, in VASP, in the small cell (65 atoms): 1,113 s on 16 vCPUs (AMD EPYC).", "HSE06 relaxation and displacements, in VASP, in the small cell (65 atoms): 5,948 s on 32 vCPUs (AMD EPYC).", "PBEsol relaxation and displacements, in VASP, in the small cell (65 atoms): 485 s on 16 vCPUs (AMD EPYC).", "RPBE relaxation and displacements, in VASP, in the small cell (65 atoms): 456 s on 16 vCPUs (Intel Xeon).", "r²SCAN single point at another spin, in VASP, in the small cell (65 atoms): 234 s on 16 vCPUs (AMD EPYC)."]}